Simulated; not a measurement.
{"series": "Core-level shifts of the host's atoms around a guest on a site of Ca next to an interstitial H in fluorite CaF₂", "what_changes": "the guest and the charge, and with them at times the shape or the kind of site", "about": "These values are gathered from the members' own records, and the series may have further members that aren't given here. A pair of members is compared in the methods that have both. The methods disagree on it if two put it in opposite orders, each by more than any stated margin, and it's otherwise too close to tell if one is within that margin. Signs are counted likewise. A percentage is null where the mean size is within the margin. Agreement between methods doesn't show that they're right.", "quantities": [{"quantity": "the F 1s shift of any F that is bonded to H, or else of the defect's own F, or else of the one whose bonds it changes most, or if our count of bonds finds none, of the one within 5.5 Å that has the largest initial-state shift, against its own site in the perfect crystal (or, if it's on none, the mean of the sites), in eV", "methods_and_checks": ["Each is a ΔSCF shift in VASP, with a whole core hole, on r²SCAN's structure in a cell of 120 sites, and is positive for a higher binding energy. A small v is a vacancy. This method missed its lab check: r²SCAN's shifts of hosts' atoms were a mean 56% off those measured for the same bonds at surfaces, at interfaces and in films, mostly too large at charged defects and too small at neutral ones, and its shifts of guests were 89% off. That of Si–H in silicon had the wrong sign, and no metal's line was checked."], "members": [{"member": "La_Ca–H_i(0)", "note": "The F is on or near a site of its own, 2.4 Å from the nearest part of the defect, and has 3 Ca at 2.26 to 2.39 Å and 1 La at 2.40 Å.", "r²SCAN": 0.23, "HSE06": 0.24, "PBEsol": 0.24}, {"member": "Na_Ca–H_i(0)", "note": "The F is on or near a site of its own, 1.1 Å from the nearest part of the defect, and has 1 H at 1.13 Å, 1 F at 2.26 Å, 3 Ca at 2.48 to 2.52 Å and 1 Na at 2.54 Å.", "r²SCAN": 1.9, "HSE06": 1.91, "PBEsol": 1.82}, {"member": "Y_Ca–H_i(0)", "note": "The F is on or near a site of its own, 2.3 Å from the nearest part of the defect, and has 3 Ca at 2.26 to 2.40 Å and 1 Y at 2.28 Å.", "r²SCAN": 0.29, "HSE06": 0.29, "PBEsol": 0.29}], "agreement": {"margin": 0.1, "all methods": {"on_each_member's_sign": {"agree": 3, "disagree": 0}, "on_each_pair's_order": {"agree": 2, "disagree": 0, "too_close_to_tell": 1}}, "HSE06 against r²SCAN": {"on_each_member's_sign": {"agree": 3, "disagree": 0}, "on_each_pair's_order": {"agree": 2, "disagree": 0, "too_close_to_tell": 1}, "mean_difference": 0.00667, "mean_absolute_difference_as_percent_of_the_mean_size": 0.8, "mean_absolute_difference_in_changes_between_members_as_percent_of_their_mean_size": 0.6}, "PBEsol against r²SCAN": {"on_each_member's_sign": {"agree": 3, "disagree": 0}, "on_each_pair's_order": {"agree": 2, "disagree": 0, "too_close_to_tell": 1}, "mean_difference": -0.0233, "mean_absolute_difference_as_percent_of_the_mean_size": 3.7, "mean_absolute_difference_in_changes_between_members_as_percent_of_their_mean_size": 5.4}}}, {"quantity": "the Ca 2p shift of the defect's own Ca, or else of the one whose bonds it changes most, or if our count of bonds finds none, of the one within 5.5 Å that has the largest initial-state shift, against its own site in the perfect crystal (or, if it's on none, the mean of the sites), in eV", "methods_and_checks": ["Each is a ΔSCF shift in VASP, with a whole core hole, on r²SCAN's structure in a cell of 120 sites, and is positive for a higher binding energy. A small v is a vacancy. This method missed its lab check: r²SCAN's shifts of hosts' atoms were a mean 56% off those measured for the same bonds at surfaces, at interfaces and in films, mostly too large at charged defects and too small at neutral ones, and its shifts of guests were 89% off. That of Si–H in silicon had the wrong sign, and no metal's line was checked."], "members": [{"member": "La_Ca–H_i(0)", "note": "The Ca is on or near a site of its own, 2.7 Å from the nearest part of the defect, and has 8 F at 2.34 to 2.42 Å. A list of an atom's neighbours stops at twelve or fourteen, and may skip mere contacts, so more atoms can lie within its range of lengths. It was chosen for its initial-state shift.", "r²SCAN": -0.17, "HSE06": -0.15, "PBEsol": -0.21}, {"member": "Na_Ca–H_i(0)", "note": "The Ca is on or near a site of its own, 2.3 Å from the nearest part of the defect, and has 8 F at 2.24 to 2.48 Å and 1 H at 2.31 Å. Another Ca's initial-state shift in r²SCAN is the other way, -0.18 eV against this one's +0.27.", "r²SCAN": 0.22, "HSE06": 0.25, "PBEsol": 0.2}, {"member": "Y_Ca–H_i(0)", "note": "The Ca is on or near a site of its own, 2.7 Å from the nearest part of the defect, and has 8 F at 2.34 to 2.40 Å. A list of an atom's neighbours stops at twelve or fourteen, and may skip mere contacts, so more atoms can lie within its range of lengths. It was chosen for its initial-state shift.", "r²SCAN": -0.15, "HSE06": -0.12, "PBEsol": -0.18}], "agreement": {"margin": 0.1, "all methods": {"on_each_member's_sign": {"agree": 3, "disagree": 0}, "on_each_pair's_order": {"agree": 2, "disagree": 0, "too_close_to_tell": 1}}, "HSE06 against r²SCAN": {"on_each_member's_sign": {"agree": 3, "disagree": 0}, "on_each_pair's_order": {"agree": 2, "disagree": 0, "too_close_to_tell": 1}, "mean_difference": 0.0267, "mean_absolute_difference_as_percent_of_the_mean_size": 14.8, "mean_absolute_difference_in_changes_between_members_as_percent_of_their_mean_size": 2.6}, "PBEsol against r²SCAN": {"on_each_member's_sign": {"agree": 3, "disagree": 0}, "on_each_pair's_order": {"agree": 2, "disagree": 0, "too_close_to_tell": 1}, "mean_difference": -0.03, "mean_absolute_difference_as_percent_of_the_mean_size": 16.7, "mean_absolute_difference_in_changes_between_members_as_percent_of_their_mean_size": 5.1}}}]}